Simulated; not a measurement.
{"series": "Adsorption of the compounds MEt3 on hydroxylated wurtzite ZnO(0001), with 5.6 bridging OH per nm²", "what_changes": "the central atom M", "about": "These values are gathered from the members' own records, and the series may have further members that aren't given here. A pair of members is compared in the methods that have both. The methods disagree on it if two put it in opposite orders, each by more than any stated margin, and it's otherwise too close to tell if one is within that margin. Signs are counted likewise. A percentage is null where the mean size is within the margin. Agreement between methods doesn't show that they're right.", "quantities": [{"quantity": "adsorption energy, in eV", "methods_and_checks": ["Plane-wave PAW DFT, with one adsorbate in a periodic slab's cell. A learned potential proposed the poses, r²SCAN+rVV10 relaxed the best, and the other functionals took its lowest structure, which they relaxed again on metals and left as it was elsewhere, so another form may be lower in them. Each value is for the lowest structure found in which the adsorbate stays whole, counted from the clean slab and the free adsorbate, and is negative for binding. A member that reacted in every start, or in effect in its lowest structure, is missing. Reactions weren't searched for and no barrier was calculated, so a member with no remark on a lower product may be only metastable too. Members can also differ in their cell, as each one's coverage shows, and unlike surfaces in their slab's thickness and in how fully they're ended."], "members": [{"member": "AlEt3", "note": "0.9 per nm²; Al bonded to the surface's O at 1.82 Å, with 5 Zn–O bonds of the slab opened; counted from the monomer, though its vapour can be largely dimers; the search also met a lower product of a reaction, at -3.62 eV in r²SCAN+rVV10; its class is unchecked against measurements", "r²SCAN+rVV10": -2.74, "rev-vdW-DF2": -2.32, "RPBE-D3": -2.6, "HSE06-D3": -2.85, "ωB97M-V": -2.65}, {"member": "GaEt3", "note": "0.9 per nm²; Ga bonded to the surface's O at 1.95 Å, with 5 Zn–O bonds of the slab opened; the search also met a lower product of a reaction, at -2.32 eV in r²SCAN+rVV10; its class is unchecked against measurements", "r²SCAN+rVV10": -1.99, "rev-vdW-DF2": -1.58, "RPBE-D3": -1.86, "HSE06-D3": -2.08, "ωB97M-V": -1.9}, {"member": "InEt3", "note": "0.9 per nm²; In bonded to the surface's O at 2.17 Å, with 5 Zn–O bonds of the slab opened; the search also met a lower product of a reaction, at -2.49 eV in r²SCAN+rVV10; its class is unchecked against measurements", "r²SCAN+rVV10": -1.95, "rev-vdW-DF2": -1.52, "RPBE-D3": -1.82, "HSE06-D3": -2.03, "ωB97M-V": -1.86}], "agreement": {"margin": 0.05, "all methods": {"on_each_member's_sign": {"agree": 3, "disagree": 0}, "on_each_pair's_order": {"agree": 2, "disagree": 0, "too_close_to_tell": 1}}, "rev-vdW-DF2 against r²SCAN+rVV10": {"on_each_member's_sign": {"agree": 3, "disagree": 0}, "on_each_pair's_order": {"agree": 2, "disagree": 0, "too_close_to_tell": 1}, "mean_difference": 0.42, "mean_absolute_difference_as_percent_of_the_mean_size": 18.9, "mean_absolute_difference_in_changes_between_members_as_percent_of_their_mean_size": 2.5}, "RPBE-D3 against r²SCAN+rVV10": {"on_each_member's_sign": {"agree": 3, "disagree": 0}, "on_each_pair's_order": {"agree": 2, "disagree": 0, "too_close_to_tell": 1}, "mean_difference": 0.133, "mean_absolute_difference_as_percent_of_the_mean_size": 6.0, "mean_absolute_difference_in_changes_between_members_as_percent_of_their_mean_size": 1.3}, "HSE06-D3 against r²SCAN+rVV10": {"on_each_member's_sign": {"agree": 3, "disagree": 0}, "on_each_pair's_order": {"agree": 2, "disagree": 0, "too_close_to_tell": 1}, "mean_difference": -0.0933, "mean_absolute_difference_as_percent_of_the_mean_size": 4.2, "mean_absolute_difference_in_changes_between_members_as_percent_of_their_mean_size": 3.8}, "ωB97M-V against r²SCAN+rVV10": {"on_each_member's_sign": {"agree": 3, "disagree": 0}, "on_each_pair's_order": {"agree": 2, "disagree": 0, "too_close_to_tell": 1}, "mean_difference": 0.09, "mean_absolute_difference_as_percent_of_the_mean_size": 4.0, "mean_absolute_difference_in_changes_between_members_as_percent_of_their_mean_size": 0.0}}}]}